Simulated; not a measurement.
{"material": "R-3m LiCoO₂(0001) on I4/mmm RbAgO(101)", "family": "junctions of semiconductors and insulators", "design": {"substrate": "RbAgO", "film": "LiCoO2", "fit": 1}, "method": "One abrupt interface between two stoichiometric slabs in vacuum, at 0 K, with the film strained to the substrate. Indices are on the axes of each space group's standard setting. Each crystal was relaxed beforehand in r²SCAN+rVV10 in VASP. The learned potential PET-MAD ranked its faces and endings, and with D3 chose the arrangement, and but for magnetic metals and some other magnets set the film's thinning and inner displacements and each slab's far face, which DFT holds as they are. r²SCAN+rVV10 in our DFT code (PAW, 480 eV, dipole correction) relaxed up to 6 Å on each side of the interface, and the same atoms of each slab alone, for up to three pairs of endings. The values are those of the pair with the highest work of separation less the cost of its two cuts, which is the potential's less what the bare slabs gain in DFT. Band edges are those of the unstrained bulk crystals in HSE06, plus any spin–orbit shift from r²SCAN in VASP, lined up by the atoms' potentials in each slab's middle, and followed to the interface along any field there.", "check_against_measurements": {"summary": "The valence offsets were compared with published measurements on 103 pairs, whatever face was measured, and the conduction offsets on 40, many of them derived from measured gaps. They were 0.91 and 0.93 eV off (root mean square). Half of the valence offsets were within 0.38 eV, but 19 missed by over 1 eV, and the worst by 3.9 eV. Sorted afterwards, those with a face that is said to be made neutral by a partly filled plane, or with a warning of a field, did no better than predicting no change, and those with a gap of over 6 eV were about 1.2 eV off. The work and the dipole are unchecked. About a fifth of the library was added after this comparison: most of its magnets, ordered alloys and semimetals, every crystal of over 24 atoms, and those with Pr, Nd or a noble gas.", "properties": {"valence offset": {"bar": "missed, with a mean error in a change of 0.92 eV, against a bar of 0.35 and 1.76 for predicting no change", "least_change_taken_as_resolved": "0.95 eV"}, "conduction offset": {"bar": "missed, with a mean error in a change of 0.70 eV, against a bar of 0.35 and 1.42 for predicting no change", "least_change_taken_as_resolved": "0.95 eV"}}}, "known_limit": "Our DFT code often warns that a k-mesh, which is shifted off Γ, lacks the crystal's symmetry. For 107 bulk crystals with that warning, the HSE06 gaps were within 0.1 eV of VASP's. Its effect on the slabs is untested.", "warnings": ["LiCoO₂ is taken to have no magnetic order, and so has no spin here, whether or not r²SCAN would give it a moment.", "Nothing tests how far the two crystals would react in time, or whether this interface could be grown. Other faces, endings or oxygen contents can give very different values."], "caution": "Some of these results are doubtful; see the notes after them.", "substrate": {"formula": "RbAgO", "space_group": "I4/mmm", "lattice_lengths_A": [9.968, 9.968, 5.746], "face": "(101)", "cells_in_the_ending": 1, "outer_planes_before_relaxing": "Rb, O at 1.0 Å, RbAg₂ at 1.7 Å, O₂ at 2.5 Å (the cut goes through a plane of Rb₂, and leaves it partly filled, with Rb)", "on_the_relaxed_bare_face": "each element's outermost atom lies at a depth of 0.0 Å for Rb, 1.0 Å for O and 1.6 Å for Ag", "hse06_gap_eV": 2.88, "r2scan_rvv10_gap_without_spin_orbit_coupling_eV": 1.83, "spin_orbit_coupling_included": true, "bare_ionisation_energy_eV": 3.55, "bare_electron_affinity_eV": 0.66}, "film": {"formula": "LiCoO2", "space_group": "R-3m", "lattice_lengths_A": [2.803, 2.803, 13.86], "face": "(0001)", "cells_in_the_ending": 2, "outer_planes_before_relaxing": "Li, O₂ at 1.3 Å, Co₂ at 2.3 Å", "on_the_relaxed_bare_face": "each element's outermost atom lies at a depth of 0.0 Å for Li, 0.9 Å for O and 1.9 Å for Co", "note": "The lattice lengths are the unstrained crystal's, and the bare levels the strained film's.", "hse06_gap_eV": 4.25, "r2scan_rvv10_gap_without_spin_orbit_coupling_eV": 1.92, "spin_orbit_coupling_included": false, "bare_ionisation_energy_eV": 4.29, "bare_electron_affinity_eV": 0.04}, "fit": "8 cells of LiCoO₂(0001) on 1 of RbAgO(101), with [5-1-40] along [1-1-1], in 57.3 Å² and 176 atoms; the film is strained by +2.6% and +2.6% in the plane and −1.8% along its normal", "values": {"valence_offset_eV": 0.27, "conduction_offset_eV": 1.65, "work_of_separation_J_per_m2": 0.9, "shortest_distance_across_A": 1.92, "interface_dipole_eV": 1.02, "alignment": "staggered (type II), with the lower conduction edge in RbAgO and the higher valence edge in LiCoO₂"}, "standard_errors": {}, "definitions": {"valence_offset_eV": "The film's valence edge less the substrate's.", "conduction_offset_eV": "The film's conduction edge less the substrate's.", "work_of_separation_J_per_m2": "The energy to part the interface into two relaxed slabs, with the film still strained.", "shortest_distance_across_A": "The shortest distance between an atom of the substrate and one of the film.", "interface_dipole_eV": "How far joining raises the film's levels against the substrate's, from where a common vacuum level puts them."}, "search": ["the learned potential PET-MAD, with D3's dispersion, relaxed 32 placings, and has a work of separation of 1.04 J/m² for this one", "RbAgO ends, before relaxing and in one cell of its face, in Rb, O at 1.0 Å, RbAg₂ at 1.7 Å, O₂ at 2.5 Å (the cut goes through a plane of Rb₂, and leaves it partly filled, with Rb)", "LiCoO₂(0001) is made neutral by a partly filled outer plane, and ends, before relaxing and in 2 cells of its face, in Li, O₂ at 1.3 Å, Co₂ at 2.3 Å"], "other_endings": [], "bonding": "shortest distance across 1.92 Å (Li–O, the film's atom first); contacts within 1.17 times their covalent radii and 0.7 Å of both atoms' shortest: Li–O 5.2 per nm² at 1.92–2.11 Å, O–Rb 10.5 per nm² at 2.52–3.01 Å, Li–Ag 3.5 per nm² at 2.64–2.75 Å, Li–Rb 3.5 per nm² at 2.76–3.21 Å", "structure": {"cell_A": [[7.611, 0.0, 0.0], [1.084, 7.534, 0.0], [0.0, 0.0, 51.2]], "symbols": "Rb O Rb Ag Ag O O Ag Ag Rb O Rb Rb O Rb Ag Ag O O Ag Ag Rb O Rb Rb O Rb Ag Ag O O Ag Ag Rb O Rb Rb O Rb Ag Ag O O Ag Ag Rb O Rb Li O O Co Co O O Li Li O O Co Co O O Li Li O O Co Co O O Li Li O O Co Co O O Li Li O O Co Co O O Li Li O O Co Co O O Li Li O O Co Co O O Li Li O O Co Co O O Li Li O O Co Co O O Li Li O O Co Co O O Li Li O O Co Co O O Li Li O O Co Co O O Li Li O O Co Co O O Li Li O O Co Co O O Li Li O O Co Co O O Li Li O O Co Co O O Li", "substrate_atoms": 48, "positions_from_the_learned_potential_A": [[5.35, 2.73, 6.66], [5.79, 4.98, 7.75], [1.99, 1.78, 8.3], [7.66, 4.67, 8.45], [5.74, 6.93, 8.3], [1.92, 4.35, 9.2], [4.64, 1.37, 8.94], [6.52, 1.05, 9.75], [1.91, 6.3, 9.84], [4.49, 4.0, 10.05], [0.79, 0.72, 10.52], [3.4, 0.49, 11.56], [0.94, 3.29, 11.63], [3.53, 3.06, 12.63], [8.55, 7.41, 13.14], [5.42, 2.77, 13.35], [3.52, 4.97, 13.35], [7.32, 2.51, 14.07], [3.53, 6.88, 14.07], [5.42, 6.62, 14.8], [7.33, 4.42, 14.8], [2.29, 1.99, 15.0], [7.32, 6.34, 15.52], [2.29, 6.12, 16.56], [6.38, 1.4, 16.56], [1.36, 1.18, 17.61], [6.38, 5.53, 18.12], [3.25, 0.9, 18.32], [1.35, 3.09, 18.32], [5.15, 0.63, 19.05], [1.36, 5.0, 19.05], [3.25, 4.74, 19.78], [5.16, 2.54, 19.78], [0.12, 0.11, 19.98], [5.15, 4.46, 20.5], [7.73, 4.23, 21.55], [5.34, 7.04, 21.47], [7.82, 6.77, 22.63], [4.34, 3.63, 23.12], [2.2, 6.65, 23.06], [6.48, 0.89, 23.82], [4.09, 6.32, 23.84], [6.4, 2.67, 24.89], [0.84, 2.66, 24.86], [3.07, 0.71, 24.55], [6.11, 5.51, 25.62], [2.85, 2.62, 25.32], [2.31, 5.37, 25.79], [5.72, 3.62, 44.54], [3.5, 6.17, 43.62], [4.08, 3.31, 43.68], [4.6, 4.91, 42.69], [5.16, 2.07, 42.64], [5.68, 3.66, 41.67], [2.99, 4.57, 41.69], [4.06, 3.33, 40.39], [6.78, 2.39, 40.38], [5.15, 2.08, 39.08], [4.6, 4.9, 39.08], [2.97, 4.59, 38.09], [5.69, 3.65, 38.09], [4.06, 3.33, 37.1], [6.78, 2.39, 37.1], [4.6, 4.9, 35.82], [5.15, 2.08, 35.82], [5.69, 3.65, 34.54], [2.97, 4.59, 34.54], [6.78, 2.39, 33.55], [4.06, 3.33, 33.55], [4.6, 4.9, 32.56], [5.15, 2.08, 32.56], [2.98, 4.6, 31.26], [5.7, 3.65, 31.25], [4.06, 3.32, 30.0], [3.52, 6.15, 29.97], [5.14, 2.08, 29.01], [4.61, 4.9, 28.98], [3.01, 4.54, 28.06], [5.65, 3.62, 27.96], [3.99, 3.03, 26.8], [3.55, 1.73, 44.54], [1.33, 4.29, 43.62], [1.91, 1.42, 43.68], [2.42, 3.03, 42.69], [2.98, 0.18, 42.64], [3.5, 1.78, 41.67], [0.81, 2.69, 41.69], [1.89, 1.45, 40.39], [4.61, 0.51, 40.38], [2.97, 0.19, 39.08], [2.43, 3.02, 39.08], [0.8, 2.7, 38.09], [3.52, 1.76, 38.09], [1.89, 1.45, 37.1], [4.61, 0.51, 37.1], [2.43, 3.02, 35.82], [2.97, 0.19, 35.82], [3.52, 1.76, 34.54], [0.8, 2.7, 34.54], [4.6, 0.51, 33.55], [1.89, 1.45, 33.55], [2.43, 3.02, 32.56], [2.97, 0.19, 32.56], [0.79, 2.71, 31.26], [3.5, 1.76, 31.26], [1.87, 1.44, 30.0], [1.32, 4.3, 29.95], [2.98, 0.18, 28.99], [2.42, 3.02, 29.02], [0.8, 2.68, 28.0], [3.51, 1.77, 28.08], [2.05, 1.58, 26.92], [2.46, 7.38, 44.54], [6.76, 2.41, 43.62], [8.43, 7.07, 43.68], [0.25, 1.14, 42.69], [1.89, 5.84, 42.64], [2.41, 7.43, 41.67], [6.25, 0.81, 41.69], [8.41, 7.1, 40.39], [3.52, 6.16, 40.38], [1.88, 5.84, 39.08], [0.26, 1.13, 39.08], [6.24, 0.82, 38.09], [2.43, 7.41, 38.09], [8.41, 7.1, 37.1], [3.52, 6.16, 37.1], [0.26, 1.14, 35.82], [1.88, 5.84, 35.82], [2.43, 7.41, 34.54], [6.24, 0.82, 34.54], [3.52, 6.16, 33.55], [8.41, 7.1, 33.55], [0.26, 1.13, 32.56], [1.88, 5.84, 32.56], [6.23, 0.81, 31.26], [2.42, 7.42, 31.25], [8.41, 7.1, 29.97], [6.78, 2.43, 29.96], [1.89, 5.84, 28.97], [0.25, 1.16, 29.01], [6.24, 0.86, 28.0], [2.41, 7.45, 27.97], [8.37, 7.22, 27.15], [7.89, 5.5, 44.54], [4.59, 0.52, 43.62], [6.26, 5.19, 43.68], [6.77, 6.79, 42.69], [7.33, 3.95, 42.64], [7.85, 5.54, 41.67], [5.16, 6.46, 41.69], [6.24, 5.22, 40.39], [1.34, 4.28, 40.38], [7.32, 3.96, 39.08], [6.78, 6.78, 39.08], [5.15, 6.47, 38.09], [7.86, 5.53, 38.09], [6.23, 5.22, 37.1], [1.34, 4.27, 37.1], [6.78, 6.79, 35.82], [7.32, 3.96, 35.82], [7.86, 5.53, 34.54], [5.15, 6.47, 34.54], [1.34, 4.27, 33.55], [6.23, 5.22, 33.55], [6.78, 6.78, 32.56], [7.32, 3.96, 32.56], [5.14, 6.47, 31.26], [7.87, 5.54, 31.24], [6.26, 5.22, 29.94], [4.6, 0.49, 29.99], [7.32, 3.98, 28.92], [6.76, 6.79, 28.97], [5.13, 6.46, 28.04], [7.88, 5.58, 27.95], [6.62, 2.41, 26.8]], "relaxed_positions_A": [[5.35, 2.73, 6.66], [5.79, 4.98, 7.75], [1.99, 1.78, 8.3], [7.66, 4.67, 8.45], [5.74, 6.93, 8.3], [1.92, 4.35, 9.2], [4.64, 1.37, 8.94], [6.52, 1.05, 9.75], [1.91, 6.3, 9.84], [4.49, 4.0, 10.05], [0.79, 0.72, 10.52], [3.4, 0.49, 11.56], [0.94, 3.29, 11.63], [3.53, 3.06, 12.63], [8.55, 7.41, 13.14], [5.42, 2.77, 13.35], [3.52, 4.97, 13.35], [7.32, 2.51, 14.07], [3.53, 6.88, 14.07], [5.42, 6.62, 14.8], [7.33, 4.42, 14.8], [2.29, 1.99, 15.0], [7.32, 6.34, 15.52], [2.29, 6.12, 16.56], [6.38, 1.4, 16.56], [1.36, 1.18, 17.61], [6.38, 5.53, 18.12], [3.25, 0.9, 18.32], [1.35, 3.09, 18.32], [5.15, 0.63, 19.05], [1.36, 5.0, 19.05], [3.25, 4.74, 19.78], [5.16, 2.54, 19.78], [0.12, 0.11, 19.98], [5.15, 4.46, 20.5], [7.74, 4.22, 21.59], [5.34, 7.05, 21.48], [7.84, 6.8, 22.58], [4.34, 3.64, 23.14], [2.21, 6.67, 23.05], [6.51, 0.92, 23.78], [4.09, 6.33, 23.82], [6.43, 2.68, 24.86], [0.87, 2.63, 24.84], [3.08, 0.72, 24.53], [6.07, 5.51, 25.69], [2.88, 2.62, 25.33], [2.28, 5.37, 25.79], [5.71, 3.62, 44.53], [3.5, 6.18, 43.6], [4.08, 3.31, 43.67], [4.59, 4.91, 42.68], [5.15, 2.07, 42.62], [5.67, 3.66, 41.66], [2.98, 4.57, 41.68], [4.06, 3.33, 40.38], [6.77, 2.39, 40.36], [5.14, 2.08, 39.07], [4.6, 4.9, 39.07], [2.97, 4.59, 38.08], [5.69, 3.65, 38.08], [4.06, 3.33, 37.09], [6.77, 2.39, 37.09], [4.6, 4.9, 35.81], [5.14, 2.08, 35.81], [5.69, 3.65, 34.53], [2.97, 4.59, 34.53], [6.77, 2.39, 33.54], [4.06, 3.33, 33.54], [4.6, 4.9, 32.55], [5.14, 2.08, 32.55], [2.98, 4.59, 31.26], [5.69, 3.65, 31.25], [4.06, 3.32, 30.01], [3.51, 6.14, 29.97], [5.14, 2.08, 29.01], [4.6, 4.9, 28.98], [3.01, 4.53, 28.05], [5.65, 3.62, 27.95], [3.97, 3.08, 26.85], [3.54, 1.73, 44.53], [1.32, 4.29, 43.6], [1.9, 1.42, 43.67], [2.42, 3.03, 42.68], [2.98, 0.19, 42.62], [3.5, 1.78, 41.66], [0.81, 2.69, 41.68], [1.88, 1.45, 40.38], [4.6, 0.51, 40.36], [2.97, 0.19, 39.07], [2.42, 3.02, 39.07], [0.79, 2.71, 38.08], [3.51, 1.76, 38.08], [1.88, 1.45, 37.09], [4.6, 0.51, 37.09], [2.42, 3.02, 35.81], [2.97, 0.19, 35.81], [3.51, 1.76, 34.53], [0.79, 2.7, 34.53], [4.6, 0.51, 33.54], [1.88, 1.45, 33.54], [2.42, 3.02, 32.55], [2.97, 0.19, 32.55], [0.79, 2.7, 31.25], [3.5, 1.76, 31.26], [1.87, 1.45, 30.0], [1.31, 4.3, 29.94], [2.98, 0.18, 28.99], [2.42, 3.02, 29.01], [0.79, 2.68, 27.97], [3.51, 1.76, 28.07], [2.05, 1.56, 26.95], [2.45, 7.38, 44.53], [6.76, 2.41, 43.6], [8.42, 7.07, 43.67], [0.24, 1.14, 42.68], [1.89, 5.84, 42.62], [2.41, 7.43, 41.66], [6.24, 0.81, 41.68], [8.41, 7.1, 40.38], [3.51, 6.16, 40.36], [1.88, 5.84, 39.07], [0.25, 1.14, 39.07], [6.23, 0.82, 38.08], [2.42, 7.41, 38.08], [8.4, 7.1, 37.09], [3.51, 6.16, 37.09], [0.25, 1.14, 35.81], [1.88, 5.84, 35.81], [2.42, 7.41, 34.53], [6.23, 0.82, 34.53], [3.51, 6.16, 33.54], [8.4, 7.1, 33.54], [0.25, 1.14, 32.55], [1.88, 5.84, 32.55], [6.23, 0.81, 31.26], [2.42, 7.42, 31.24], [8.41, 7.1, 29.96], [6.78, 2.43, 29.96], [1.89, 5.84, 28.96], [0.25, 1.16, 29.0], [6.23, 0.87, 27.99], [2.42, 7.45, 27.95], [8.36, 7.22, 27.15], [7.89, 5.5, 44.53], [4.58, 0.52, 43.6], [6.25, 5.19, 43.67], [6.76, 6.79, 42.68], [7.32, 3.95, 42.62], [7.85, 5.55, 41.66], [5.15, 6.46, 41.68], [6.23, 5.22, 40.38], [1.34, 4.28, 40.36], [7.32, 3.96, 39.07], [6.77, 6.79, 39.07], [5.14, 6.47, 38.08], [7.86, 5.53, 38.08], [6.23, 5.22, 37.09], [1.34, 4.27, 37.09], [6.77, 6.79, 35.81], [7.32, 3.96, 35.81], [7.86, 5.53, 34.53], [5.14, 6.47, 34.53], [1.34, 4.28, 33.54], [6.23, 5.22, 33.54], [6.77, 6.79, 32.55], [7.32, 3.96, 32.55], [5.14, 6.47, 31.25], [7.86, 5.53, 31.23], [6.26, 5.22, 29.94], [4.6, 0.49, 29.99], [7.32, 3.98, 28.92], [6.75, 6.79, 28.96], [5.12, 6.47, 28.03], [7.88, 5.58, 27.94], [6.62, 2.42, 26.8]], "largest_force_eV_per_A": 0.076}, "notes_on_the_results": {"warnings": ["RbAgO's bare levels, and so the dipole, are those of its partly filled plane, and may be far from a real surface's. So may the line-up, where the crystals hardly bond.", "LiCoO₂'s bare levels, and so the dipole, are those of its partly filled plane, and may be far from a real surface's. So may the line-up, where the crystals hardly bond.", "The joined cell has rearranged, moving an atom of Li in LiCoO₂ by 2.8 Å, and another search could end elsewhere."]}, "run_times": ["structure search with the learned potential PET-MAD and D3 (176 atoms): 482 s on 16 vCPUs (AMD EPYC).", "r²SCAN+rVV10 potentials and edges of a bulk crystal in our DFT code, 2 runs (4 to 12 atoms): 6 s each on 16 vCPUs (AMD EPYC).", "HSE06 band edges of a bulk crystal in our DFT code, 2 runs (4 to 12 atoms): 6 to 18 s each on 16 vCPUs (AMD EPYC).", "r²SCAN+rVV10 relaxation of a slab in our DFT code, 3 runs (48 to 176 atoms): 56 to 362 s each on 16 vCPUs (AMD EPYC, Intel Xeon).", "r²SCAN+rVV10 single point of a slab in our DFT code, 3 runs (48 to 176 atoms): 27 to 344 s each on 16 vCPUs (AMD EPYC)."]}